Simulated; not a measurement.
{"formula": "EuGa2(SeO3)4", "space_group": "P2/m", "property": "magnetic ground state among collinear orders", "method": {"name": "r²SCAN", "program": "dft", "known_error": "On compounds whose moments are Eu's in our tests, it told rightly whether a magnet has a net moment or is an antiferromagnet in 40 of 65, gave a net moment to 25 of the 51 antiferromagnets, and gave moments to all 6 that have no magnetic order. Its competing phases and elements may have used any of our builds. Put on one zero, their energies agreed within 0.13 meV per atom in nine of ten, but about one magnetic run in fifty ended in another state."}, "notes": ["The moments are spins alone, and a site's is that within a sphere whose radius is about 0.4 of its atom's shortest bond.", "r²SCAN can make the volume of a compound of divalent Eu 5% too small.", "r²SCAN puts europium's filled 4f states too high, so the real gap may be much wider than r²SCAN's."], "caution": "Some of these results are doubtful; see the notes after them.", "values": {"magnetic_order": "ferromagnetic", "kind_of_order_is_decided_in_this_method": false, "net_moment_μB_per_formula_unit": 7.0, "magnetisation_T": 0.31, "site_moments_μB": {"Eu": 6.78}, "list_of_orders": [{"order": "spins opposed in none of the Eu–Eu pairs at 5.32 Å, all at 7.02 Å and none at 7.10 Å", "energy_meV_per_magnetic_atom": 0.0}, {"order": "spins opposed in none of the Eu–Eu pairs at 5.32 Å, all at 7.02 Å and all at 7.10 Å", "energy_meV_per_magnetic_atom": 0.0}, {"order": "spins opposed in none of the Eu–Eu pairs at 5.32 Å, none at 7.02 Å and all at 7.10 Å", "energy_meV_per_magnetic_atom": 0.0}, {"order": "parallel spins", "energy_meV_per_magnetic_atom": 0}, {"order": "spins opposed in all of the Eu–Eu pairs at 5.32 Å, all at 7.02 Å and all at 7.10 Å", "energy_meV_per_magnetic_atom": 0.6}]}, "structure": {"cell": {"a": 7.021, "b": 5.319, "c": 7.098, "beta": 91.49}, "sites": [["Eu", "1a", 0, 0, 0], ["Ga", "1c", 0, 0, 0.5], ["Ga", "1e", 0.5, 0.5, 0], ["Se", "2m", 0.4139, 0, 0.7785], ["Se", "2n", 0.2081, 0.5, 0.3946], ["O", "2m", 0.2704, 0, 0.5844], ["O", "2n", 0.3983, 0.5, 0.2564], ["O", "4o", 0.0708, 0.2536, 0.3077], ["O", "4o", 0.3176, 0.2373, 0.9131]], "relaxed_in": "r²SCAN", "starting_structure": "a guess, made by putting other elements into another crystal's structure, and relaxing or resizing it with learned potentials"}, "ground_state": {"method": "r²SCAN", "program": "dft", "energy_above_hull_meV_per_atom": 15}, "notes_on_the_results": {"notes": ["By their coarse meshes of k-points, the list's energies can be several meV off.", "The lowest orders that were compared lie within 1 meV per magnetic atom of each other, so in this method the crystal would order only below about 10 K, if at all, unless other pairs of spins couple more strongly.", "The magnetic order is undecided, since the lowest states are too close to rank with confidence. One of them has opposed spins and no net moment, and the values are for another.", "This is the lowest state found from eight collinear starts. The list's distances and energies, per Eu, are from rougher runs with fewer k-points, on the structure relaxed from parallel spins. With the full k-points, and relaxed only where that promised a gain, the best other state lies within 0.1 meV per Eu of it. The gap depends on the order: in r²SCAN and on the same k-points, another state, with opposed spins and no net moment, has a gap that is 0.06 eV wider. The list leaves out further states, from +0.6 up."]}}